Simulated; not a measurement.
{"series": "Single impacts of Xe on bare Pt(111), at 45° from the normal, aimed at point 18 of an evenly scattered sequence", "what_changes": "the impact's energy", "about": "These values are gathered from the members' own records, and the series may have further members that aren't given here. A pair of members is compared in the methods that have both. The methods disagree on it if two put it in opposite orders, each by more than any stated margin, and it's otherwise too close to tell if one is within that margin. Signs are counted likewise. A percentage is null where the mean size is within the margin. Agreement between methods doesn't show that they're right.", "quantities": [{"quantity": "the share of its energy that the projectile takes away, in %", "methods_and_checks": ["Each value is from one trajectory of a neutral atom into a slab at rest, by Born–Oppenheimer dynamics in VASP in the functional that is named. In r²SCAN this method passed our check against measured scattering and trapping of noble gases on Pt and W, which doesn't test damage or sputtering. The periodic cells are small, which can change what leaves and the damage. Such cells were tested against much larger ones with Ar, on a learned potential. Where either cell lost an atom off its top, both lost as many in about 70%. The counts of broken bonds differed by 28% of their mean. Bonds are judged by distance."], "members": [{"member": "4 eV", "note": "In r²SCAN: The Xe is reflected, and keeps 2.29 eV (57.2% of its energy). Nothing else leaves within 449 fs. No bond is left broken or new.", "r²SCAN": 57.2}, {"member": "6.8 eV", "note": "In r²SCAN: The Xe is reflected, and keeps 3.59 eV (52.8% of its energy). Nothing else leaves within 394 fs. No bond is left broken or new.", "r²SCAN": 52.8}, {"member": "14.3 eV", "note": "In r²SCAN: The Xe is reflected, and keeps 7.25 eV (50.7% of its energy). Nothing else leaves within 336 fs. No bond is left broken or new.", "r²SCAN": 50.7}]}, {"quantity": "the projectile's greatest depth beneath the host's highest atom, in Å", "methods_and_checks": ["Each value is from one trajectory of a neutral atom into a slab at rest, by Born–Oppenheimer dynamics in VASP in the functional that is named. In r²SCAN this method passed our check against measured scattering and trapping of noble gases on Pt and W, which doesn't test damage or sputtering."], "members": [{"member": "4 eV", "r²SCAN": -2.05}, {"member": "6.8 eV", "r²SCAN": -1.92}, {"member": "14.3 eV", "r²SCAN": -1.75}]}, {"quantity": "the greatest kinetic energy of any of the slab's atoms, in eV", "methods_and_checks": ["Each value is from one trajectory of a neutral atom into a slab at rest, by Born–Oppenheimer dynamics in VASP in the functional that is named. In r²SCAN this method passed our check against measured scattering and trapping of noble gases on Pt and W, which doesn't test damage or sputtering."], "members": [{"member": "4 eV", "r²SCAN": 0.83}, {"member": "6.8 eV", "r²SCAN": 1.89}, {"member": "14.3 eV", "r²SCAN": 5.0}]}, {"quantity": "the potential energy at the step with the greatest force on the projectile, in eV", "methods_and_checks": ["Single points in VASP on structures from one r²SCAN trajectory for each member, counted from the slab at rest and the projectile far away. All the methods share those structures, and what an impact leaves is partly chance, so their agreement doesn't make a jump between members a trend. No such energy has been checked against a measurement."], "members": [{"member": "4 eV", "r²SCAN": 1.82, "r²SCAN+rVV10": 1.51, "PBEsol": 1.37, "RPBE": 2.57}, {"member": "6.8 eV", "r²SCAN": 3.09, "r²SCAN+rVV10": 2.76, "PBEsol": 2.56, "RPBE": 3.89}, {"member": "14.3 eV", "r²SCAN": 6.16, "r²SCAN+rVV10": 5.82, "PBEsol": 5.54, "RPBE": 7.08}], "agreement": {"margin": 0.2, "all methods": {"on_each_member's_sign": {"agree": 3, "disagree": 0}, "on_each_pair's_order": {"agree": 3, "disagree": 0}}, "r²SCAN+rVV10 against r²SCAN": {"on_each_member's_sign": {"agree": 3, "disagree": 0}, "on_each_pair's_order": {"agree": 3, "disagree": 0}, "mean_difference": -0.327, "mean_absolute_difference_as_percent_of_the_mean_size": 8.9, "mean_absolute_difference_in_changes_between_members_as_percent_of_their_mean_size": 0.7}, "PBEsol against r²SCAN": {"on_each_member's_sign": {"agree": 3, "disagree": 0}, "on_each_pair's_order": {"agree": 3, "disagree": 0}, "mean_difference": -0.533, "mean_absolute_difference_as_percent_of_the_mean_size": 14.5, "mean_absolute_difference_in_changes_between_members_as_percent_of_their_mean_size": 3.9}, "RPBE against r²SCAN": {"on_each_member's_sign": {"agree": 3, "disagree": 0}, "on_each_pair's_order": {"agree": 3, "disagree": 0}, "mean_difference": 0.823, "mean_absolute_difference_as_percent_of_the_mean_size": 22.3, "mean_absolute_difference_in_changes_between_members_as_percent_of_their_mean_size": 3.9}}}]}